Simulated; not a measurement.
{"formula": "Ti2CuAl3", "space_group": "R-3m", "property": "plasma frequency and Fermi velocity", "method": {"name": "r²SCAN", "program": "The DFT code and BoltzTraP2 26.3.1", "known_error": "In our tests on 28 metals, its plasma frequencies missed the measured ones by 13% in the median and were mostly too high, most of all in the magnets Fe and FeSn, at 1.7 and 2.6 times the measured."}, "notes": ["BoltzTraP2 interpolated the bands from 1652 irreducible k-points. The sums over the Fermi surface are at 300 K, without spin–orbit coupling. The plasma frequency is Drude's, unscreened. All electrons are taken to have one mean free path λ, which isn't calculated. Correlations that make electrons heavier are left out.", "These are the figures of the magnetic order that is given, and can change much with that order.", "The remaining notes are on the crystal's structure and ground state.", "r²SCAN can give a metal moments that are too large, or that the real one lacks, and can choose the wrong order."], "structure": {"cell": {"a": 5.152, "c": 11.84}, "sites": [["Ti", "6c", 0, 0, 0.379], ["Cu", "3a", 0, 0, 0], ["Al", "9d", 0.5, 0, 0.5]], "relaxed_in": "r²SCAN", "starting_structure": "a guess, made by putting other elements into another crystal's structure, and relaxing or resizing it with learned potentials"}, "values": {"plasma_frequency_eV": 3.47, "rms_fermi_velocity_1e5_m_per_s": 4.22, "resistivity_times_mean_free_path_1e-16_ohm_m2": 17.8, "lowest_plasma_frequency_eV": 3.33, "highest_plasma_frequency_eV": 3.74, "resistivity_times_mean_free_path_along_best_axis_1e-16_ohm_m2": 15.1, "resistivity_times_mean_free_path_along_worst_axis_1e-16_ohm_m2": 19.5, "spin_polarisation_of_current_percent": -41}, "ground_state": {"method": "r²SCAN", "program": "dft", "energy_above_hull_meV_per_atom": 0, "magnetic_order": "ferromagnetic"}, "notes_on_the_results": {"notes": ["The plasma frequency is 3.33 eV in the ab plane and 3.74 along c, with a root mean square of 3.47.", "The resistivity times λ is 19.5 × 10⁻¹⁶ Ω m² in the ab plane and 15.1 along c, with a harmonic mean of 17.8.", "The mean plasma frequency is 1.88 eV for the majority spin and 2.92 eV for the minority spin, which add in squares. In these sums the two spins have 0.12 and 0.28 states per eV and atom, with root-mean-square velocities of 4.19 and 4.23 × 10⁵ m/s. With one relaxation time, the current's spin polarisation is 41%, in favour of the minority spin."]}, "run_times": {"this_property": ["r²SCAN single point with band energies, 8 runs (6 atoms, 10×10×10 k-mesh, spin-polarised): from 8 s (bands at 111 k-points) to 14 s (bands at 826 k-points) on 16 vCPUs (AMD EPYC), summing to 89 s.", "BoltzTraP2, band interpolation and Boltzmann transport, 4 runs (6 atoms, 7 bands): from 7 s (231 irreducible k-points) to 25 s (1,652 irreducible k-points) on 4 vCPUs (AMD EPYC), summing to 51 s.", "Together these used 27 vCPU-minutes."]}}